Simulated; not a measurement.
{"film": "amorphous In–Al oxide (In:Al = 2:1)", "defect": "an oxygen vacancy", "series": "Oxygen vacancies in amorphous In–Al oxide (In:Al = 2:1), from site to site", "method": "Plane-wave PAW DFT in our DFT code, at the one k-point (¼, ¼, ¼) and at the film's own fixed lattice. r²SCAN found the structures, with the middle of a smooth cutoff at 330 eV in the searches and then at 540 eV. HSE06, DD-PBE0 and HISS are single points at those structures, at 510 eV. DD-PBE0 has 1/ε∞ = 0.284 of exact exchange, by the film's calculated ε∞, and HISS is a double range-separated hybrid. An even number of electrons was relaxed without spin, and then tested for a lower magnetic state in r²SCAN, but in the hybrids only at saddles with a narrow gap. \"HSE06, relaxed\" is no single point, but has each structure converged again in HSE06. At each charge DFT relaxed starting structures about the site, and for a full shell that stayed there a learned potential proposed more. The lowest form at the site was taken, which needn't be the lowest in the cell. Where hops were searched, it then settled, step by step, into any lower minimum that it reaches with its electrons kept, either over less than 0.2 eV or, if that minimum is no hop away, by a way no higher than its lowest hop. Values are for the settled form unless they say otherwise. A vacancy lies at that O site of the perfect film which is left over when all O are matched to those by the least movement, so it can move while trapped electrons stay on some of the same metals. An ionised one often settles at another site, and its main level then includes that move. Annealing, which wasn't done, would let an ionised one find lower sites and the glass close up further about it, and so raise its levels. Where no other start held two electrons, some moved metals or an O by 1 to 3 Å to make room for them, and how fast such a form arises is unknown. A hop moves an O or H by over 1.5 Å to another site, or changes what an H is bonded to. It keeps any trapped electrons at every minimum and saddle on its way, and in r²SCAN has a barrier back of at least 0.15 eV. Its barrier is r²SCAN's highest saddle over the start, with no zero-point energy or correction for images. Where it has several, those within 0.1 eV of that one were tested too, and some lower ones, as where its prefactor is large. Its rate adds the waiting time over any of them that lengthens the wait by a quarter or more in some method. An untested one may still be the slowest. A rate is along that one way, and counts no time in any minimum but the start. A hop's end may fall further. A single hop may be undone, so these aren't the activation energies of diffusion. Climbing-image nudged elastic bands (NEBs) ran towards the likeliest neighbouring minima. A saddle was sought at each hump, and any that converged was relaxed down both sides, until saddles, or NEBs with no hump, joined the two ends, or a few rounds had run. The lowest hops found are given, with each sort of end in turn. Rates are from harmonic transition-state theory with quantum modes and no thermal expansion, times Skodje and Truhlar's tunnelling factor for a parabolic barrier. A prefactor is one saddle's rate divided by exp(−barrier/kT), so it includes the zero-point energy, which the barrier leaves out. Every method's rate has r²SCAN's prefactor, in which any other mode within 15 cm⁻¹ of zero counts as 15. The modes are the whole cell's, at the lower cutoff. Structures and charges are r²SCAN's. A metal counts as bonded to O and to H within 2.65 and 2.45 Å for In and 2.35 and 2.2 Å for Al. A bond to O is broken or made if it passes that by 0.15 Å on both sides. Coordinates are in Å from the O, the vacant site, the H or the middle of two H.", "film's_making": "The film is modelled by 6 cubic and periodic cells of 150 atoms, with no surface and no hydrogen of their own. They're fully oxidised (In at +3, Al at +3), so no cation dopes them, and they have no carriers. A learned potential cooled each from a melt, at 30 K/ps from 1,900 to 700 K, at no pressure. Its cations began mixed at random, and cells so small can't show whether they would separate. r²SCAN relaxed the cells to zero pressure, though a cube keeps a shear stress, mostly of 1 to 2 GPa, and aged them: it put a vacancy (neutral, and +2) or a proton at each O, or a hydride beside each metal atom, relaxed, undid that and relaxed again, and kept forms that were over 0.04 eV lower with no O–O or metal–metal bond. A wider search can still find lower ones. A sputtered or ALD film isn't made so, and its structure may differ.", "known_errors": "A random sample of defects was repeated, across some tens of amorphous oxides of In or Sn with various other cations. At the same structures, 55 r²SCAN barriers differed in VASP by 0.04 eV (root mean square; 5% of their mean). Against the RPA at the same structures, 227 barriers differed by 14% of their mean in r²SCAN, 8% in HSE06, 7% in DD-PBE0 and 18% in HISS (root mean squares). On average r²SCAN's were 7% lower, and HISS's 7% higher. The following tests are of the same methods in amorphous In–Ga–Zn oxides, and not in this film. At 34 sites r²SCAN's search was repeated with twice the effort and another seed. Of their 50 lowest barriers, 37 stayed within 0.05 eV. The rest moved by a median of 24%, and three several-fold, mostly as the defect began in another form. At the full cutoff and with opposite finite differences, 12 hops' r²SCAN prefactors moved by 0.08 of a decade (root mean square; 20%), but the harmonic approximation itself wasn't tested. Converged again in cells eight times as large, in r²SCAN at the lower cutoff, 61 barriers moved by 0.10 eV (root mean square; 12% of their mean), and most where the defect rearranges the film widely. Nine more had saddles whose filled level lay over r²SCAN's conduction edge or within 0.3 eV of it, and at least four of those ionised. Even with their electrons kept at the defect, the nine fell by 25% on average (17% in HSE06 at those structures), and two by over 75%. ", "lab_check": "Nothing that this method gives for defects in this film has been checked against measurements. Against six measured amorphous oxides with Sn or Mg, HSE06's gaps were on average 31% too narrow, and HISS's and DD-PBE0's 12 and 15% off (root mean squares). What follows is of the same method in oxides of In, Ga and Zn alone. We found no measured barrier or rate that is known to be this defect's, so these values are unchecked. Models of films' anneals and transistors' drift that were built on like calculations have missed their tests against measurements.", "cell": {"atoms": "In40 Al20 O90", "side_Å": 12.38, "film's_density_g/cm³": 5.73}, "site": "cell 2, site 83 (In4), an O that was chosen at random, apart from its cell's others", "charges": [{"charge": "+2", "start": {"vacant_O_site_in_the_perfect_film": {"its_metals_(and_how_many_O_each_has)": "In at 2.14 Å (5 O), In at 2.15 Å (5 O), In at 2.22 Å (5 O), In at 2.32 Å (6 O)", "Bader_charge_e": -1.28, "electron's_potential_energy_over_the_mean_at_O_eV": 0.01}}, "search": "12 relaxations at neighbouring places, 19 NEBs and 16 saddles", "hops": [{"hop": "the vacancy moves", "saddles_on_the_way": 1, "film's_change": {"furthest_move": "O by 1.60 Å", "move_over_0.5_Å": "4 O and 6 In", "bonds_broken": "9 In–O and 1 Al–O", "bonds_made": "6 In–O"}, "saddle": {"its_unstable_mode_moves_most": "O", "moving_O's_metals": "In at 1.95 Å (5 O), In at 2.01 Å (6 O)", "atoms_within_3.5_Å_of_the_moving_O_xyz": "O 0.00 0.00 0.00; In -0.62 1.80 -0.44; In -0.29 -1.69 1.05; O -1.01 -0.49 2.66; O 0.27 -1.06 -2.68; O 0.63 2.09 -2.06; In -1.83 -0.83 -2.44; O 0.61 -3.07 -0.49; O 1.71 -1.87 1.93; O -2.39 1.05 -1.98; O 3.28 -0.76 -0.02; In 0.59 0.76 3.22; Al 1.20 -2.46 -2.05; O -2.11 -2.65 0.82", "imaginary_wavenumber_cm⁻¹": 141}, "end": {"metals_about_the_emptied_site": "In3"}, "end_over_the_start_eV": {"r²SCAN": -0.23, "HSE06": -0.34, "DD-PBE0": -0.37, "HISS": -0.5, "HSE06, relaxed": -0.35}, "barrier_eV": {"r²SCAN": 0.8, "HSE06": 0.75, "DD-PBE0": 0.73, "HISS": 0.65, "HSE06, relaxed": 0.74}, "barrier's_range_across_methods": {"eV": 0.15, "percent_of_their_mean": 20}, "zero-point_change_eV": 0.03, "rates": {"100 °C": {"prefactor_THz": 13.0, "log10_of_the_rate_per_second": {"r²SCAN": 2.3, "HSE06": 3.0, "DD-PBE0": 3.3, "HISS": 4.3, "HSE06, relaxed": 3.1}, "range_in_decades": 2.0}, "250 °C": {"prefactor_THz": 18.0, "log10_of_the_rate_per_second": {"r²SCAN": 5.5, "HSE06": 6.0, "DD-PBE0": 6.2, "HISS": 7.0, "HSE06, relaxed": 6.1}, "range_in_decades": 1.4}, "400 °C": {"prefactor_THz": 20.0, "log10_of_the_rate_per_second": {"r²SCAN": 7.3, "HSE06": 7.7, "DD-PBE0": 7.8, "HISS": 8.4, "HSE06, relaxed": 7.7}, "range_in_decades": 1.1}}}, {"hop": "the vacancy moves", "saddles_on_the_way": 1, "film's_change": {"furthest_move": "O by 3.15 Å", "move_over_0.5_Å": "4 O and 3 In", "bonds_broken": "7 In–O and 2 Al–O", "bonds_made": "6 In–O"}, "saddle": {"its_unstable_mode_moves_most": "O", "moving_O's_metals": "In at 2.14 Å (5 O), In at 2.17 Å (5 O), In at 2.29 Å (7 O), In at 2.55 Å (6 O)", "atoms_within_3.5_Å_of_the_moving_O_xyz": "O 0.00 0.00 0.00; In -1.97 0.27 -0.80; In 1.24 0.22 -1.77; In 0.79 2.02 0.73; In 2.11 -1.02 1.00; O 0.98 -0.03 2.36; O 2.47 0.92 -0.21; O -1.48 2.24 0.17; In -0.89 -0.84 2.47; O -0.92 0.44 -2.64; O 1.69 -2.33 -0.59; O -2.57 -1.70 -0.86; O -2.41 0.59 2.32; O 1.04 2.23 -2.39", "imaginary_wavenumber_cm⁻¹": 45}, "end": {"metals_about_the_emptied_site": "In3Al"}, "end_over_the_start_eV": {"r²SCAN": 1.26, "HSE06": 1.3, "DD-PBE0": 1.27, "HISS": 1.22, "HSE06, relaxed": 1.29}, "barrier_eV": {"r²SCAN": 1.46, "HSE06": 1.37, "DD-PBE0": 1.32, "HISS": 1.2, "HSE06, relaxed": 1.36}, "barrier's_range_across_methods": {"eV": 0.26, "percent_of_their_mean": 19}, "zero-point_change_eV": 0.08, "rates": {"100 °C": {"prefactor_THz": 0.41, "log10_of_the_rate_per_second": {"r²SCAN": -8.1, "HSE06": -6.9, "DD-PBE0": -6.2, "HISS": -4.6, "HSE06, relaxed": -6.7}, "range_in_decades": 3.5}, "250 °C": {"prefactor_THz": 0.66, "log10_of_the_rate_per_second": {"r²SCAN": -2.3, "HSE06": -1.4, "DD-PBE0": -0.9, "HISS": 0.2, "HSE06, relaxed": -1.3}, "range_in_decades": 2.5}, "400 °C": {"prefactor_THz": 0.8, "log10_of_the_rate_per_second": {"r²SCAN": 1.0, "HSE06": 1.7, "DD-PBE0": 2.0, "HISS": 2.9, "HSE06, relaxed": 1.7}, "range_in_decades": 2.0}}, "notes": ["In DD-PBE0 and HISS there is little or no barrier back, so the end wouldn't last."]}, {"hop": "the vacancy moves", "saddles_on_the_way": 2, "film's_change": {"furthest_move": "O by 1.70 Å", "move_over_0.5_Å": "4 O and 1 In", "bonds_broken": "3 In–O", "bonds_made": "2 In–O and 1 Al–O"}, "saddle": {"its_unstable_mode_moves_most": "O", "moving_O's_metals": "Al at 1.87 Å (5 O), In at 2.01 Å (5 O)", "atoms_within_3.5_Å_of_the_moving_O_xyz": "O 0.00 0.00 0.00; Al 0.50 -1.80 0.13; In 1.50 0.79 1.08; O -0.96 -1.94 1.13; O 0.41 -1.90 -1.77; In -1.52 0.64 2.21; O 2.06 -1.37 1.25; O 0.07 1.98 2.07; O 1.49 2.53 -0.28; In 2.02 -0.77 -2.41; In -2.91 -1.65 0.33; O -3.26 0.00 -0.97; In -2.64 1.93 -0.93", "imaginary_wavenumber_cm⁻¹": 144}, "end": {"metals_about_the_emptied_site": "In2Al"}, "end_over_the_start_eV": {"r²SCAN": 1.52, "HSE06": 1.56, "DD-PBE0": 1.59, "HISS": 1.68}, "barrier_eV": {"r²SCAN": 1.69, "HSE06": 1.77, "DD-PBE0": 1.82, "HISS": 1.95, "HSE06, relaxed": 1.74}, "barrier's_range_across_methods": {"eV": 0.26, "percent_of_their_mean": 15}, "zero-point_change_eV": -0.05, "rates": {"100 °C": {"prefactor_THz": 260.0, "log10_of_the_rate_per_second": {"r²SCAN": -8.4, "HSE06": -9.5, "DD-PBE0": -10.1, "HISS": -11.9, "HSE06, relaxed": -9.1}, "range_in_decades": 3.6}, "250 °C": {"prefactor_THz": 230.0, "log10_of_the_rate_per_second": {"r²SCAN": -1.9, "HSE06": -2.7, "DD-PBE0": -3.1, "HISS": -4.4, "HSE06, relaxed": -2.4}, "range_in_decades": 2.5}, "400 °C": {"prefactor_THz": 210.0, "log10_of_the_rate_per_second": {"r²SCAN": 1.7, "HSE06": 1.1, "DD-PBE0": 0.7, "HISS": -0.3, "HSE06, relaxed": 1.3}, "range_in_decades": 2.0}}, "notes": ["At the end, relaxing in HSE06 led to another structure, with a move of 0.7 Å, so that has no value."]}]}, {"charge": "0", "start": {"vacant_O_site_in_the_perfect_film": {"its_metals_(and_how_many_O_each_has)": "In at 2.14 Å (5 O), In at 2.15 Å (5 O), In at 2.22 Å (5 O), In at 2.32 Å (6 O)", "Bader_charge_e": -1.28, "electron's_potential_energy_over_the_mean_at_O_eV": 0.01}, "trapped_electrons": {"of_the_highest_filled_level": "In with 4 O has 18% (and gains 0.48 e), In with 4 O has 17% (and gains 0.52 e)", "closest_of_those_metals": "In–In at 3.00 Å, against 3.54 in the perfect film"}}, "search": "13 relaxations at neighbouring places, 11 NEBs and 11 saddles", "ionising": "It can give electrons to the conduction band. In r²SCAN the lowest such way found has its top 0.13 eV over the start. That is only an upper bound, and has no rate, since the band lies well over its true edge at this k-point. That way is lower than any hop that was found at this charge, so in r²SCAN it would probably ionise first.", "hops": [{"hop": "the vacancy moves", "saddles_on_the_way": 1, "film's_change": {"furthest_move": "O by 2.68 Å", "move_over_0.5_Å": "1 O and 1 In", "bonds_broken": "3 In–O and 1 Al–O", "bonds_made": "3 In–O"}, "saddle": {"its_unstable_mode_moves_most": "O", "moving_O's_metals": "Al at 1.89 Å (4 O), In at 2.07 Å (5 O), In at 2.40 Å (5 O)", "atoms_within_3.5_Å_of_the_moving_O_xyz": "O 0.00 0.00 0.00; Al 0.75 -1.72 0.26; In 1.64 0.87 0.91; In -1.36 0.60 1.89; O -0.79 -1.99 1.08; O 0.19 2.05 1.87; O 2.17 -1.27 1.35; O 1.69 2.52 -0.43; In -2.65 -1.62 0.11; In 1.95 -0.89 -2.32; O -3.19 0.00 -1.12; In -2.56 1.95 -1.05", "imaginary_wavenumber_cm⁻¹": 128}, "end": {"trapped_electrons": {"of_the_highest_filled_level": "In with 4 O has 13% (and gains 0.73 e), Al with 3 O has 11% (and gains 0.20 e), In with 4 O has 11% (and gains 0.47 e)", "closest_of_those_metals": "In–Al at 2.74 Å, against 2.92 in the perfect film"}, "metals_about_the_emptied_site": "In2Al"}, "end_over_the_start_eV": {"r²SCAN": 0.79, "HSE06": 0.84, "DD-PBE0": 0.83, "HISS": 0.86, "HSE06, relaxed": 0.85}, "barrier_eV": {"r²SCAN": 2.26, "HSE06": 2.42, "DD-PBE0": 2.5, "HISS": 2.69, "HSE06, relaxed": 2.43}, "barrier's_range_across_methods": {"eV": 0.44, "percent_of_their_mean": 18}, "zero-point_change_eV": -0.05, "rates": {"100 °C": {"prefactor_THz": 240.0, "log10_of_the_rate_per_second": {"HSE06": -18.3, "DD-PBE0": -19.4, "HISS": -22.0, "HSE06, relaxed": -18.4}, "range_in_decades": 3.7}, "250 °C": {"prefactor_THz": 210.0, "log10_of_the_rate_per_second": {"HSE06": -9.0, "DD-PBE0": -9.8, "HISS": -11.6, "HSE06, relaxed": -9.1}, "range_in_decades": 2.7}, "400 °C": {"prefactor_THz": 200.0, "log10_of_the_rate_per_second": {"HSE06": -3.8, "DD-PBE0": -4.4, "HISS": -5.9, "HSE06, relaxed": -3.9}, "range_in_decades": 2.1}}, "notes": ["At the saddle, in r²SCAN, the highest filled level lies over the conduction edge or within 0.3 eV of it, so in a larger cell the band may take its electrons."]}], "notes": ["The search went on past any minimum in which its electrons stayed on the same two metals, or in the same lone pair of a Sn, Sb or Ge, and counted that as its own site."]}], "note_on_the_runs": "A run of rough relaxations has up to four, with the time of all and the steps of the longest.", "run_times": ["rough r²SCAN relaxations of a search, in our DFT code, 7 runs (149 atoms): 60 to 506 s each on 4 vCPUs (AMD EPYC, AMD EPYC 9755, Intel Xeon).", "rough r²SCAN bands, with their saddles and descents, in our DFT code, 30 runs (149 atoms): 136 to 2,593 s each on 4 vCPUs (AMD EPYC, AMD EPYC 9755, Intel Xeon).", "r²SCAN saddle search and single point, in our DFT code, 5 runs (149 atoms): 156 to 330 s each on 8 vCPUs (AMD EPYC, AMD EPYC 9755, Intel Xeon).", "single points in HSE06, DD-PBE0, HISS, with the search for lower states, in our DFT code, 8 runs (149 atoms): 34 to 89 s each on one H100.", "HSE06 saddle search and single point, in our DFT code, 4 runs (149 atoms): 25 to 32 s each on one H100.", "r²SCAN relaxation and single point, in our DFT code, 4 runs (149 atoms): 113 to 286 s each on 8 vCPUs (AMD EPYC, Intel Xeon).", "HSE06 relaxation and single point, in our DFT code, 4 runs (149 atoms): 19 to 22 s each on one H100.", "the whole cell's rough r²SCAN force constants, by finite differences, in our DFT code, 6 runs (149 atoms): 124 to 145 s each on one H100."]}